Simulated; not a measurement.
{"material": "P-3m1 Sb₂Te(0001) on R-3m RbLaS₂(0001)", "family": "metals on semiconductors and insulators", "design": {"substrate": "RbLaS2", "film": "Sb2Te", "fit": 1}, "method": "One abrupt interface between two stoichiometric slabs in vacuum, at 0 K, with the film strained to the substrate. Indices are on the axes of each space group's standard setting. Each crystal was relaxed beforehand in r²SCAN+rVV10 in VASP. The learned potential PET-MAD ranked its faces and endings, and with D3 chose the arrangement, and but for magnetic metals and some other magnets set the film's thinning and inner displacements and each slab's far face, which DFT holds as they are. r²SCAN+rVV10 in our DFT code (PAW, 480 eV, dipole correction) relaxed up to 6 Å on each side of the interface, and the same atoms of each slab alone, for up to three pairs of endings. The values are those of the pair with the highest work of separation less the cost of its two cuts, which is the potential's less what the bare slabs gain in DFT. Band edges are those of the unstrained bulk crystals in HSE06, plus any spin–orbit shift from r²SCAN in VASP, lined up by the atoms' potentials in each slab's middle, and followed to the interface along any field there.", "check_against_measurements": {"summary": "The barriers were compared with published measurements on 249 pairs, whatever face was measured and with a pair's two barriers related by its measured gap, and were 0.45 eV off for electrons and 0.53 for holes (root mean square), with the largest misses on wide gaps. Their differences between two substrates under one metal beat predicting none, though for electrons only narrowly without the gaps of over 5 eV, but those between two metals on one substrate didn't: they were 0.44 eV off against 0.38, though 70% of those measured at 0.2 eV or more had the right sign. The works were compared with those of 62 pairs, mostly from liquid drops on ceramics or glass and then raised by 28% (the median by which the solid metals' calculated surface energies exceed their liquids' measured surface tensions), and were 0.76 J/m² too high on average, most of all on nitrides, SiC and diamond, and their differences were worse than predicting none (1.04 against 0.54 J/m²). The dipole is unchecked. Where two metals' barriers were calculated to differ by 0.65 eV or more, the measured difference was typically a third of that, so a ranking of metals is the calculation's, and may not hold in real contacts. The 25 electron barriers that were calculated at 0.6 eV or less, with 1.5 eV or more for holes, were 0.5 eV too low on average. About a fifth of the library was added after this comparison: most of its magnets, ordered alloys and semimetals, every crystal of over 24 atoms, and those with Pr, Nd or a noble gas. Eleven electron barriers with those metals, seven of them Cr's, were then 0.77 eV off, or 0.43 without Cr on BN, which was 2.2 eV too low. Three more were stopped unfinished.", "properties": {"electron barrier": {"bar": "missed, with an error in a change of substrate of 0.63 eV, against a bar of 0.40 and 1.31 for predicting no change", "least_change_taken_as_resolved": "0.65 eV"}, "hole barrier": {"bar": "missed, with an error in a change of substrate of 0.80 eV, against a bar of 0.40 and 1.71 for predicting no change", "least_change_taken_as_resolved": "0.8 eV"}}, "failed": {"a barrier's change between two metals on one substrate": "an error of 0.44 eV, against a bar of 0.40 and 0.38 for predicting no change", "work of separation": "an error in a change of 1.04 J/m², against a bar of 0.45 and 0.54 for predicting no change"}}, "known_limit": "Against measurements of liquid metals on crystals with a gap, this method's works of separation did worse than predicting no change. They are those of ideal, clean faces, and can be many times the measured ones, above all on diamond, SiC and nitrides. Our DFT code often warns that a k-mesh, which is shifted off Γ, lacks the crystal's symmetry. For 107 bulk crystals with that warning, the HSE06 gaps were within 0.1 eV of VASP's. Its effect on the slabs is untested.", "warnings": ["Nothing tests how far the two crystals would react in time, or whether this interface could be grown. Other faces, endings or oxygen contents can give very different values."], "caution": "Some of these results are doubtful; see the notes after them.", "substrate": {"formula": "RbLaS2", "space_group": "R-3m", "lattice_lengths_A": [4.295, 4.295, 22.82], "face": "(0001)", "cells_in_the_ending": 2, "outer_planes_before_relaxing": "Rb, S₂ at 2.3 Å", "on_the_relaxed_bare_face": "each element's outermost atom lies at a depth of 0.0 Å for Rb, 1.9 Å for S and 3.4 Å for La", "hse06_gap_eV": 3.43, "r2scan_rvv10_gap_without_spin_orbit_coupling_eV": 2.92, "spin_orbit_coupling_included": true, "bare_ionisation_energy_eV": 2.78, "bare_electron_affinity_eV": -0.65}, "film": {"formula": "Sb2Te", "space_group": "P-3m1", "lattice_lengths_A": [4.316, 4.316, 17.768], "face": "(0001)", "cells_in_the_ending": 1, "outer_planes_before_relaxing": "Te, Sb at 1.7 Å", "on_the_relaxed_bare_face": "each element's outermost atom lies at a depth of 0.0 Å for Te and 1.7 Å for Sb", "note": "The lattice lengths are the unstrained crystal's, and the bare levels the strained film's.", "bare_work_function_eV": 4.34}, "fit": "2 cells of Sb₂Te(0001) on 2 of RbLaS₂(0001), with [11-20] along [11-20], in 32.0 Å² and 42 atoms; the film is strained by −0.5% and −0.5% in the plane and +1.0% along its normal", "values": {"electron_barrier_eV": 3.07, "hole_barrier_eV": 0.36, "work_of_separation_J_per_m2": 0.22, "shortest_distance_across_A": 3.82, "interface_dipole_eV": 1.92}, "standard_errors": {"work_of_separation_J_per_m2": 0.01, "electron_barrier_eV": 0.09, "hole_barrier_eV": 0.09, "interface_dipole_eV": 0.09, "shortest_distance_across_A": 0.03}, "definitions": {"electron_barrier_eV": "The substrate's conduction edge less the Fermi level.", "hole_barrier_eV": "The Fermi level less the substrate's valence edge.", "work_of_separation_J_per_m2": "The energy to part the interface into two relaxed slabs, with the film still strained.", "shortest_distance_across_A": "The shortest distance between an atom of the substrate and one of the film.", "interface_dipole_eV": "How far joining raises the film's levels against the substrate's, from where a common vacuum level puts them.", "standard_errors": "Rough allowances for tied endings, a field in a slab, charge in r²SCAN's bands or a semimetal's gap on the k-mesh. They aren't statistical, and leave out the method's own error."}, "search": ["the learned potential PET-MAD, with D3's dispersion, relaxed 32 placings of 2 pairs of endings, and has a work of separation of 0.43 J/m² for this one", "RbLaS₂(0001) is made neutral by a partly filled outer plane, and ends, before relaxing and in 2 cells of its face, in Rb, S₂ at 2.3 Å", "Sb₂Te ends, before relaxing and in one cell of its face, in Te, Sb at 1.7 Å"], "other_endings": ["in the same DFT with Sb₂Te ending in Sb, Sb at 1.5 Å, which ranks 0.02 J/m² behind: electron barrier 3.07 eV, hole barrier 0.36 eV, dipole +1.87 eV and work of separation 0.20 J/m², with a bare work function of 4.28 eV for Sb₂Te and Sb–Rb nearest across (its joined cell's furthest atom, of Rb, moved 0.32 Å)", "another pair of endings ties with the first, in this ranking or in the potential's alone, so its values could have come first"], "bonding": "shortest distance across 3.82 Å (Te–Rb, the film's atom first); contacts within 1.17 times their covalent radii and 0.7 Å of both atoms' shortest: Te–Rb 9.4 per nm² at 3.82–3.88 Å", "structure": {"cell_A": [[-2.148, 3.72, 0.0], [-6.443, -3.72, 0.0], [0.0, 0.0, 53.76]], "symbols": "Rb S S La La S S Rb Rb S S La La S S Rb Rb S S La La S S Rb Sb Sb Sb Sb Te Sb Te Sb Te Sb Sb Sb Sb Te Sb Te Sb Te", "substrate_atoms": 24, "positions_from_the_learned_potential_A": [[-4.33, -0.02, 6.71], [-6.42, -1.23, 8.73], [-2.19, -1.26, 8.67], [-2.14, 1.25, 10.17], [-4.32, -2.49, 10.26], [-4.27, 0.02, 11.75], [-0.03, -0.01, 11.74], [-4.3, 2.48, 13.98], [-6.44, -1.24, 13.98], [-4.3, -2.48, 16.26], [-2.15, 1.24, 16.26], [-8.59, 0.0, 17.78], [-4.3, 0.0, 17.78], [-4.3, 2.48, 19.31], [-6.44, -1.24, 19.31], [-2.15, 1.24, 21.59], [-4.3, -2.48, 21.59], [-4.32, -0.01, 23.75], [-6.42, -3.7, 23.77], [-6.46, -1.25, 25.38], [-2.13, -1.23, 25.28], [-2.17, 1.23, 26.74], [-4.26, -2.45, 26.82], [-4.25, 0.04, 28.91], [-6.34, -1.15, 47.05], [-4.19, 0.09, 45.52], [-4.19, -2.39, 43.21], [-6.34, -1.15, 41.68], [-4.19, 0.09, 39.09], [-4.2, -2.4, 37.39], [-6.34, -1.16, 35.43], [-4.17, 0.1, 33.5], [-4.2, -2.4, 31.81], [-2.05, -1.15, 47.05], [-6.34, -3.63, 45.52], [-2.04, 1.33, 43.21], [-2.05, -1.15, 41.68], [-6.34, -3.63, 39.09], [-2.05, 1.32, 37.39], [-2.04, -1.15, 35.44], [-6.35, -3.64, 33.49], [-2.03, 1.33, 31.77]], "relaxed_positions_A": [[-4.33, -0.02, 6.71], [-6.42, -1.23, 8.73], [-2.19, -1.26, 8.67], [-2.14, 1.25, 10.17], [-4.32, -2.49, 10.26], [-4.27, 0.02, 11.75], [-0.03, -0.01, 11.74], [-4.3, 2.48, 13.98], [-6.44, -1.24, 13.98], [-4.3, -2.48, 16.26], [-2.15, 1.24, 16.26], [-8.59, 0.0, 17.78], [-4.3, 0.0, 17.78], [-4.3, 2.48, 19.31], [-6.44, -1.24, 19.31], [-2.15, 1.24, 21.59], [-4.3, -2.48, 21.59], [-4.32, -0.01, 23.82], [-6.41, -3.7, 23.85], [-6.46, -1.25, 25.43], [-2.13, -1.23, 25.32], [-2.18, 1.22, 26.83], [-4.26, -2.45, 26.9], [-4.26, 0.03, 28.89], [-6.34, -1.16, 47.09], [-4.19, 0.08, 45.57], [-4.19, -2.39, 43.25], [-6.35, -1.16, 41.73], [-4.2, 0.08, 39.14], [-4.2, -2.4, 37.44], [-6.34, -1.16, 35.45], [-4.16, 0.1, 33.51], [-4.2, -2.4, 31.83], [-2.05, -1.16, 47.09], [-6.34, -3.64, 45.57], [-2.05, 1.33, 43.25], [-2.05, -1.16, 41.73], [-6.34, -3.64, 39.14], [-2.05, 1.32, 37.44], [-2.04, -1.16, 35.45], [-6.35, -3.64, 33.51], [-2.03, 1.33, 31.8]], "largest_force_eV_per_A": 0.018}, "notes_on_the_results": {"warnings": ["RbLaS₂'s bare levels, and so the dipole, are those of its partly filled plane, and may be far from a real surface's. So may the line-up, where the crystals hardly bond.", "Sb₂Te has few states at its Fermi level, which its faces, strain or doping can therefore move, and it's calculated without spin–orbit coupling. On this k-mesh its slab shows a gap of 0.18 eV, within which that level is unsure, and the standard errors allow half of it."]}, "run_times": ["structure search with the learned potential PET-MAD and D3 (42 atoms): 129 s on 16 vCPUs (AMD EPYC).", "r²SCAN+rVV10 potentials and edges of a bulk crystal in our DFT code (4 atoms): 6 s on 16 vCPUs (AMD EPYC).", "HSE06 band edges of a bulk crystal in our DFT code (4 atoms): 11 s on 16 vCPUs (AMD EPYC).", "r²SCAN+rVV10 relaxation of a slab in our DFT code, 5 runs (18 to 42 atoms): 16 to 146 s each on 16 vCPUs (AMD EPYC).", "r²SCAN+rVV10 single point of a slab in our DFT code, 5 runs (18 to 42 atoms): 40 to 512 s each on 16 vCPUs (AMD EPYC)."]}